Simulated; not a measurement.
{"title": "Diffusion of Ni through Nb₄N₃, as an interstitial", "series": ["Guests in Nb₄N₃, between the sites", "Ni in conducting nitrides, between the sites"], "method": "Plane-wave PAW DFT in our DFT code, in a neutral periodic cell of the ideal crystal, of fixed size, at 0 K, with no zero-point energy or spin–orbit coupling. The learned potentials PET-MAD-S 1.6 and PET-OMat-S 1.0 proposed starting structures, and give none of the values. r²SCAN relaxed them with quicker settings: a 2×2×2 k-mesh, a smearing of 0.2 eV, coarser grids, larger cores for a host's late metals, and plane waves that fade out around 390 eV. r²SCAN's energies are single points at those structures, on a 6×6×6 mesh (interpolated from a coarser one) with that cutoff at 510 eV and a search for lower electronic and magnetic states, and are extrapolated from a smearing of 0.1 eV to none. PBEsol, RPBE and optB86b-vdW gave single points on the coarse mesh, with spin only where r²SCAN has moments and with those structures stretched to each one's own lattice, and take r²SCAN's correction for the mesh. HSE06 did likewise at r²SCAN's lattice, for r²SCAN's lowest form and highest saddle alone, though a hybrid on so coarse a mesh is unreliable in a conductor.", "search": "As the barrier was high, each potential first led a narrow search of its own. Since a low form had been set aside, a wider search let a displaced atom go about 6.1 Å from the guest, in place of 4.7. That one is kept, and with the quicker settings its highest saddle lay 0.64 eV lower in r²SCAN. In it the potential found 16 forms and tried 85 paths between them. Over all the searches, r²SCAN made 40 relaxations, screened the saddles that could matter by single points, and made 12 climbing-image elastic bands, from bent starts. No saddle's vibrations were calculated. The search lets the guest push out a host atom that stays near, but adds no other defect to the ideal crystal. This is diffusion through the perfect lattice, while in a real film grain boundaries are often much faster.", "definitions": "The migration barrier is the highest saddle of the lowest path found on which the guest can travel without end, over the defect's lowest form. The highest saddle over the guest's own element is the solution energy plus the barrier. The guest comes from face-centred cubic Ni, whose atoms' moments, in μB, are 0.7 in r²SCAN, 0.6 in PBEsol, 0.7 in RPBE and 0.6 in optB86b-vdW. A relaxation volume is by how much the defect would swell the crystal at a fixed shape (which the bulk modulus also assumes), and directions are on the conventional cell's three axes.", "known_errors": "Interstitials' barriers in compounds haven't been checked against measurements. In tests, a final mesh 1.6 times as dense moved 9 barriers by 0.01 eV on average (0.4% of their size, and 0.03 eV at most), and 21 vacancies' formation energies by 0.03 eV on average (1.4% of their size, and 0.13 eV at most). Cells of twice the size moved 14 barriers by 0.09 eV on average (3.0% of their size, and 0.39 eV at most), and 12 vacancies' formation energies by 0.07 eV on average (2.3% of their size, and 0.29 eV at most). VASP in our DFT code's place moved 7 barriers by 0.01 eV on average (0.3% of their size, and 0.02 eV at most), and 4 vacancies' formation energies by 0.01 eV on average (0.3% of their size, and 0.02 eV at most). The search can miss a lower path or form. Of 53 routes that a test searched again, twice as hard and with other potentials, 4 ended with a saddle or a resting form over 0.1 eV lower, and 2 with one that much higher, by up to 23% of the barrier. ", "host": {"name": "Nb₄N₃", "structure": "Nb₄N₃ type, which is rock salt with ordered vacancies on a quarter of the nitrogen sites", "space_group": "I4/mmm (139)", "r²SCAN lattice constants, Å": [4.396, 4.396, 8.615], "r²SCAN bulk modulus, GPa": 299, "supercell": "112 sites, at least 12.31 Å from their images", "formation energy, eV per atom": {"r²SCAN": -1.13, "PBEsol": -1.17, "RPBE": -0.84, "optB86b-vdW": -1.16}, "r²SCAN mean Bader charges, e": {"Nb": 1.36, "N": -1.82}, "r²SCAN chemical potentials, in eV from the pure elements'": {"Nb-rich (where N vacancies cost nothing)": {"Nb": -0.1, "N": -2.51}, "N-rich (where Nb vacancies cost nothing)": {"Nb": -1.73, "N": -0.34}}}, "values": {"migration barrier, eV": {"r²SCAN": 3.54, "PBEsol": 3.7, "RPBE": 3.38, "optB86b-vdW": 3.63, "HSE06": 3.54}, "solution energy, eV": {"r²SCAN": 2.06, "PBEsol": 1.9, "RPBE": 2.03, "optB86b-vdW": 1.85}, "highest saddle over the guest's own element, eV": {"r²SCAN": 5.6, "PBEsol": 5.6, "RPBE": 5.4, "optB86b-vdW": 5.48}, "directions": "That barrier is for travel within the (0 0 1) plane or any equivalent.", "migration barrier in all three dimensions (an upper bound), eV": {"r²SCAN": 4.25, "PBEsol": 4.61, "RPBE": 4.15, "optB86b-vdW": 4.54}, "agreement": "r²SCAN, PBEsol, RPBE and optB86b-vdW put the migration barrier from 3.38 to 3.70 eV, a spread of 9% of r²SCAN's value."}, "rates": {"about": "Each is log₁₀ of a rate in s⁻¹, as ν exp(−E/kT) with that functional's energy. ν is 4.7 THz, the frequency in a sine-shaped well of the limiting hop's r²SCAN height, length and mass. That leaves out the entropy and the number of equivalent hops, which can add two or more decades, and an error of 0.1 eV is 0.75 decades at 400 °C.", "one interstitial's passages over the highest saddle": {"100 °C": {"r²SCAN": -35.1, "PBEsol": -37.3, "RPBE": -32.9, "optB86b-vdW": -36.4}, "400 °C": {"r²SCAN": -13.8, "PBEsol": -15.0, "RPBE": -12.6, "optB86b-vdW": -14.5}, "800 °C": {"r²SCAN": -3.9, "PBEsol": -4.7, "RPBE": -3.2, "optB86b-vdW": -4.4}}}, "the lowest form, in r²SCAN": {"form": "The guest lies off the sites, 2.08 Å from the nearest.", "guest's nearest atoms' distances, Å": {"Nb": [2.27, 2.27, 2.36, 2.36, 2.36, 2.36]}, "guest's Bader charge, e": -1.21, "guest's Bader volume, Å³": 13.4, "guest's moment, μB": 0.0, "relaxation volume, Å³": 10.2, "atoms around the guest (x y z from it, Å)": "Nb 0.00 0.00 2.27; Nb 0.00 -0.01 -2.27; Nb 0.00 -2.36 0.00; Nb 0.00 2.36 0.00; Nb -2.36 0.00 0.00; Nb 2.36 0.00 0.00; N 0.00 2.21 2.16; N 0.00 2.20 -2.16; N -2.21 0.00 2.16; N 2.21 0.00 2.16; N -2.21 0.00 -2.16; N 2.21 0.00 -2.16; N 0.00 -2.21 2.16; N 0.00 -2.21 -2.16; N -2.20 2.20 0.00; N 2.20 2.20 0.00; N 2.20 -2.21 0.00; N -2.20 -2.20 0.00"}, "the highest saddle, in r²SCAN": {"on a hop in which": "the guest moves 3.02 Å", "guest's nearest atoms' distances, Å": {"N": [2.13, 2.26], "Nb": [2.17, 2.18, 2.42, 2.43]}, "guest's Bader charge, e": -0.58, "guest's Bader volume, Å³": 12.8, "guest's moment, μB": 0.0, "relaxation volume, Å³": 14.6, "atoms around the guest (x y z from it, Å)": "N -1.03 1.54 1.04; Nb -1.42 -0.84 1.41; Nb 1.57 -0.69 -1.35; N 1.16 1.58 -1.12; Nb -1.13 1.79 -1.16; Nb 1.27 1.73 1.13; Nb -1.01 -2.67 -1.09; Nb 1.14 -2.66 1.09; N 1.20 -2.78 -1.13; N -1.07 -2.87 1.07; Nb -1.03 -0.56 -3.16; Nb 1.15 -0.63 3.14; Nb -3.25 -0.58 -1.14"}, "path": {"about": "Energies here are r²SCAN's with the quicker settings, over form A, which is the lowest with the final ones. These hops can be repeated without end, and each round advances the guest by 4.4 Å along [0 1 0] on average.", "forms": {"A": {"energy, eV": 0.0, "form": "The guest lies off the sites, 2.08 Å from the nearest."}, "B": {"energy, eV": 1.19, "form": "The guest lies off the sites, 2.06 Å from the nearest. Empty or shared site: N (3.0 Å from the guest). An atom of N (5.3 Å from the guest) lies off the sites, 2.14 Å from an atom of Nb."}, "C": {"energy, eV": 1.83, "form": "The guest is on a site of N, 0.04 Å from its centre. An atom of N (3.1 Å from the guest) lies off the sites, 2.14 Å from an atom of Nb."}}, "hops": [{"from": "A", "to": "B", "in which": "an atom of N moves 3.09 Å", "top, eV": 3.52}, {"from": "B", "to": "C", "in which": "the guest moves 3.02 Å", "top, eV": 3.65}, {"from": "C", "to": "B", "in which": "the guest moves 3.02 Å", "top, eV": 3.65}, {"from": "B", "to": "A", "in which": "an atom of N moves 3.09 Å", "top, eV": 3.52}]}, "run_times": ["r²SCAN relaxation of the perfect supercell, in our DFT code (112 atoms): 61 s on 16 vCPUs (AMD EPYC).", "r²SCAN single points at the full cutoff, on the fine mesh with a search for lower electronic states, and on the coarse mesh, in our DFT code, 6 runs (112 to 113 atoms): 877 to 3,483 s each on 16 vCPUs (AMD EPYC, AMD EPYC 9755, Intel Xeon).", "single points in PBEsol, RPBE, optB86b-vdW, in our DFT code, 2 runs (112 to 113 atoms): 143 to 918 s each on 8 vCPUs (AMD EPYC, AMD EPYC 9755).", "relaxations of a reference crystal or molecule in each functional, in our DFT code, 8 runs (1 to 7 atoms): 7 to 106 s each on 8 vCPUs (AMD EPYC).", "a search for forms and paths with the learned potential PET-OMat-S 1.0, which only proposes structures, 2 runs (113 atoms): 895 to 945 s each on 8 vCPUs (Intel Xeon).", "a stretch of the search for the lowest path, which is many r²SCAN relaxations and elastic bands, in our DFT code, 8 runs (113 atoms): 536 to 4,386 s each on 16 vCPUs (AMD EPYC, Intel Xeon).", "a search for forms and paths with the learned potential PET-MAD-S 1.6, which only proposes structures (113 atoms): 1,413 s on 8 vCPUs (AMD EPYC).", "single points in HSE06, in our DFT code (113 atoms): 51 s on one H100."]}